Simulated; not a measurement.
{"formula": "RaLa2ZnS5", "space_group": "I4/mcm", "property": "Bader charges", "method": {"name": "r²SCAN+rVV10, with Bader's analysis of the density", "program": "our DFT code", "known_error": "In our tests on over 100 crystals, our DFT code's and VASP's mean charges of an element differed by 0.01 e in the median, and by about 0.3 e at most, in perchlorates, where our DFT code's match a calculation with all the electrons."}, "notes": ["Sites are numbered by element in the order of the structure's list, and are given only where an element's atoms differ by 0.05 e or more.", "A Bader charge is not an oxidation state: in a salt it's usually smaller, and in an alloy it also counts how the atoms share the space.", "Our own script averages the atoms' charges, and gives any maximum of the density on a bond between two like atoms of a non-metal or metalloid to those atoms.", "The values leave out spin–orbit coupling.", "The remaining notes are on the crystal's structure and ground state.", "Nearly all the compounds of Ra from which the hull is built are copies of like elements' compounds, so a missing competing phase is likelier than usual.", "The gap in r²SCAN+rVV10 is typically 20 to 30% too narrow, by our tests."], "structure": {"cell": {"a": 8.01, "c": 13.711}, "sites": [["Ra", "4a", 0, 0, 0.25], ["La", "8h", 0.1632, 0.6632, 0], ["Zn", "4b", 0, 0.5, 0.25], ["S", "4c", 0, 0, 0], ["S", "16l", 0.1482, 0.6482, 0.3644]], "relaxed_in": "r²SCAN+rVV10", "starting_structure": "a guess, made by putting other elements into another crystal's structure, with its cell estimated from like compounds, by learned potentials and a fit to DFT's volumes"}, "values": {"mean_charges_e": {"Ra": 1.55, "La": 1.91, "Zn": 0.93, "S": -1.26}, "charges_of_unlike_sites_e": {"S1": -1.3, "S2": -1.25}, "mean_basin_volumes_Å3": {"Ra": 29.3, "La": 20.3, "Zn": 12.5, "S": 27.5}}, "ground_state": {"method": "r²SCAN+rVV10", "program": "our DFT code", "energy_above_hull_meV_per_atom": 0, "magnetic_order": "none"}, "run_times": {"this_property": ["Our DFT code, r²SCAN+rVV10 single point with Bader charges (18 atoms, 5×5×5 k-mesh): 13 s on 16 vCPUs (AMD EPYC)."]}}